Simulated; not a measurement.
{"property": "how strain changes a point defect's energies", "host": "rutile SnO2", "formula": "SnO2", "defect": "Hf on a site of Sn", "symbol": "Hf_Sn", "method": "Plane-wave PAW DFT, in a supercell of 120 sites with one k-point away from Γ, Gaussian smearing of 0.01 eV and no symmetry, at 0 K and without vibrations, dispersion or spin–orbit coupling. Each charge starts from its own lowest site, structure and spin, which a search of many sites, rebonded shapes and random moves had found in r²SCAN and HSE06, without strain. HSE06 relaxed the atoms to 0.005 eV/Å without strain, and to 0.01 at each strain of the series. DD-r²SCAN and r²SCAN each moved the atoms again, without strain. Each method has its own lattice and elastic constants, and its cutoff's middle is 510 eV in HSE06, 570 eV in DD-r²SCAN and 570 eV in r²SCAN. DD-r²SCAN is a dielectric-dependent global hybrid on r²SCAN, whose 24.3% of exact exchange is the inverse of r²SCAN's optical permittivity. G₀W₀ gives only the slope of the host's gap, on r²SCAN's orbitals and lattice and among 4×4×4 k-points, and warned that its gap or screening isn't converged. Each relaxed cell was searched for lower electronic states. A strained one starts from the unstrained structure and magnetic order, so another form may come lower under strain. Dipoles come from the stress less the perfect supercell's, averaged over the defect's own symmetry.", "known_error": "Against measurements, and as a share of their mean size, HSE06 missed the volumes of 12 dopants in Si, Ge, GaAs and diamond by 20% on average, the pressure shifts of 16 levels in Si, Ge, GaAs and InP by 19%, and the traceless dipoles of 6 defects in Si and diamond by 26%, with every clear sign right. Most of those levels' shifts are largely the band's own. No other host was checked, and so no oxide or nitride.", "definitions": "Strain and stress are positive in tension. The conventional cell's a lies along x and its b in the plane of x and y, and tensors are listed as xx, yy, zz, yz, xz and xy. The elastic dipole is minus the formation energy's slope in the strain, with the atoms' chemical potentials fixed. The relaxation volume is that energy's slope in the pressure, where 1 Å³ is 6.24 meV/GPa. It's the crystal's change of volume at a fixed number of sites. An atom's listed neighbours are only its nearest, and may leave out bonds that are over about a tenth longer. Under biaxial strain the crystal is a film on the named plane with a free face, and under uniaxial stress a bar along the named direction with free sides, both by linear elasticity. The values hold only for the printed form and its copies under the host's symmetry. Any form on an unlike site or along an unlike bond wasn't strained, though it can lie close in energy and have slopes of the other sign.", "notes": [], "host_crystal": {"space_group": "P4_2/mnm", "a_b_c_Å": {"HSE06": [4.755, 4.755, 3.188], "DD-r²SCAN": [4.721, 4.721, 3.172], "r²SCAN": [4.76, 4.76, 3.201]}, "volume_per_atom_Å3": {"HSE06": 12.01, "DD-r²SCAN": 11.78, "r²SCAN": 12.08}, "bulk_modulus_GPa": {"HSE06": 206, "DD-r²SCAN": 227, "r²SCAN": 203}, "elastic_constants_in_HSE06_GPa": {"C11": 259, "C12": 173, "C13": 155, "C33": 454, "C44": 101, "C66": 206}, "band_gap_eV": {"HSE06": 2.94, "DD-r²SCAN": 4.32, "r²SCAN": 1.78}, "gap_under_pressure_meV_per_GPa": {"HSE06": 55.0, "DD-r²SCAN": 53.7, "r²SCAN": 53.5, "G₀W₀": 69.0}}, "states": [{"charge": 0, "net_spin_μB": 0, "structure_in_HSE06": {"point_group_within_0.1_Å": "mmm", "in_words": "One Hf has 6 O at 2.08 Å, and lies on a site of Sn, which in the perfect crystal has 6 neighbours at a mean 2.06 Å.", "nearest_atoms_Å": ["Hf 0.00 0.00 0.00", "O -1.47 -1.47 0.00", "O 1.47 1.47 0.00", "O -0.93 0.93 1.61", "O 0.93 -0.93 -1.61", "O 0.93 -0.93 1.61", "O -0.93 0.93 -1.61"]}, "Bader_charges_and_volumes_in_HSE06": "Hf +2.81 e and 9.8 Å³; the perfect host's O -1.32 e and 13.1 Å³; the perfect host's Sn +2.64 e and 9.8 Å³", "elastic_dipole_eV": {"HSE06": [2.4, 2.4, 3.1, 0.0, 0.0, 0.6], "DD-r²SCAN": [3.0, 3.0, 3.7, 0.0, 0.0, 0.7], "r²SCAN": [2.1, 2.1, 2.5, 0.0, 0.0, 0.6]}, "relaxation_volume_Å3": {"HSE06": 2.0, "DD-r²SCAN": 2.2, "r²SCAN": 1.7}, "slopes_of_the_formation_energy": {"meV_per_%_of_biaxial_strain": {"(0 0 1)": {"HSE06": -27, "DD-r²SCAN": -35, "r²SCAN": -25}}, "meV_per_%_of_strain_under_uniaxial_stress": {"[1 0 0]": {"HSE06": -6, "DD-r²SCAN": -7, "r²SCAN": -5}}}}], "agreement_of_the_methods": "Each of the defect's volumes and slopes has 3 methods. Of the 2 that aren't close to zero, they agree on every sign, and their range is a median 24% of the largest size.", "series_in_HSE06": {"hydrostatic_pressure": {"volume_change_%": [-1.5, 0.0, 1.5], "pressure_GPa": [3.22, 0.0, -2.96], "band_gap_eV": [3.117, 2.944, 2.778], "charge_0": {"change_in_formation_energy_meV": [40, 0, -36], "mean_distance_from_Hf_to_its_6_nearest_O_Å": [2.071, 2.08, 2.089]}}, "biaxial_strain_on_(0 0 1)": {"strain_%": [-2.0, -1.0, 0.0, 1.0, 2.0], "stress_GPa": [-6.99, -3.38, 0.0, 3.14, 6.02], "volume_change_per_unit_strain": 1.32, "band_gap_eV": [3.184, 3.058, 2.944, 2.844, 2.76], "charge_0": {"change_in_formation_energy_meV": [65, 30, 0, -24, -42], "mean_distance_from_Hf_to_its_6_nearest_O_Å": [2.068, 2.074, 2.08, 2.086, 2.092]}}, "uniaxial_stress_along_[1 0 0]": {"strain_%": [-1.0, 0.0, 1.0], "stress_GPa": [-1.34, 0.0, 1.36], "volume_change_per_unit_strain": 0.27, "band_gap_eV": [2.968, 2.944, 2.923], "charge_0": {"change_in_formation_energy_meV": [6, 0, -5], "mean_distance_from_Hf_to_its_6_nearest_O_Å": [2.079, 2.08, 2.081]}}}, "run_times": ["HSE06 relaxation and search for lower states of the perfect supercell, in the DFT code (120 atoms): 27 s on one H200.", "HSE06 relaxation and search for lower states, in the DFT code (120 atoms): 29 s on one H100.", "HSE06 relaxations and searches for lower states under strain of the perfect supercell, in the DFT code, 2 runs (120 atoms): 42 to 43 s each on one H200.", "HSE06 relaxations and searches for lower states under strain of the perfect supercell, in the DFT code (120 atoms): 67 s on one H100.", "HSE06 relaxations and searches for lower states under strain, in the DFT code (120 atoms): 146 s on one H100.", "DD-r²SCAN relaxation and search for lower states of the perfect supercell, in the DFT code (120 atoms): 31 s on one H200.", "DD-r²SCAN relaxation and search for lower states, in the DFT code (120 atoms): 33 s on one H100.", "r²SCAN relaxation and search for lower states of the perfect supercell, in the DFT code (120 atoms): 69 s on 8 vCPUs (AMD EPYC).", "r²SCAN relaxation and search for lower states, in the DFT code (120 atoms): 102 s on 8 vCPUs (AMD EPYC)."]}